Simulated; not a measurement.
{"material": "Ia-3 Gd₂O₃(110) on F-43m AlP(110)", "family": "junctions of semiconductors and insulators", "design": {"substrate": "AlP", "film": "Gd2O3", "fit": 1}, "method": "One abrupt interface between two stoichiometric slabs in vacuum, at 0 K, with the film strained to the substrate. Indices are on the axes of each space group's standard setting. Each crystal was relaxed beforehand in r²SCAN+rVV10 in VASP. The learned potential PET-MAD ranked its faces and endings, and with D3 chose the arrangement, and but for magnetic metals and some other magnets set the film's thinning and inner displacements and each slab's far face, which DFT holds as they are. r²SCAN+rVV10 in our DFT code (PAW, 480 eV, dipole correction) relaxed up to 6 Å on each side of the interface, and the same atoms of each slab alone, for up to three pairs of endings. The values are those of the pair with the highest work of separation less the cost of its two cuts, which is the potential's less what the bare slabs gain in DFT. Band edges are those of the unstrained bulk crystals in HSE06, plus any spin–orbit shift from r²SCAN in VASP, lined up by the atoms' potentials in each slab's middle, and followed to the interface along any field there.", "check_against_measurements": {"summary": "The valence offsets were compared with published measurements on 103 pairs, whatever face was measured, and the conduction offsets on 40, many of them derived from measured gaps. They were 0.91 and 0.93 eV off (root mean square). Half of the valence offsets were within 0.38 eV, but 19 missed by over 1 eV, and the worst by 3.9 eV. Sorted afterwards, those with a face that is said to be made neutral by a partly filled plane, or with a warning of a field, did no better than predicting no change, and those with a gap of over 6 eV were about 1.2 eV off. The work and the dipole are unchecked. About a fifth of the library was added after this comparison: most of its magnets, ordered alloys and semimetals, every crystal of over 24 atoms, and those with Pr, Nd or a noble gas.", "properties": {"valence offset": {"bar": "missed, with a mean error in a change of 0.92 eV, against a bar of 0.35 and 1.76 for predicting no change", "least_change_taken_as_resolved": "0.95 eV"}, "conduction offset": {"bar": "missed, with a mean error in a change of 0.70 eV, against a bar of 0.35 and 1.42 for predicting no change", "least_change_taken_as_resolved": "0.95 eV"}}}, "known_limit": "Where our DFT code holds a lanthanide's 4f shell in the core, it uses pslibrary's PAW files with an added f projector. That projector was set by agreement with VASP, so a repeat in VASP isn't wholly independent. Our DFT code often warns that a k-mesh, which is shifted off Γ, lacks the crystal's symmetry. For 107 bulk crystals with that warning, the HSE06 gaps were within 0.1 eV of VASP's. Its effect on the slabs is untested.", "warnings": ["The 4f electrons of Gd are held in the core, as for a trivalent atom, by pslibrary's PAW files with an added f projector that was set by agreement with VASP.", "Only those faces of Gd₂O₃ that have small cells were tried, so it may have one of lower energy.", "Nothing tests how far the two crystals would react in time, or whether this interface could be grown. Other faces, endings or oxygen contents can give very different values."], "substrate": {"formula": "AlP", "space_group": "F-43m", "lattice_lengths_A": [5.464, 5.464, 5.464], "face": "(110)", "cells_in_the_ending": 1, "outer_planes_before_relaxing": "AlP, AlP at 1.9 Å", "on_the_relaxed_bare_face": "each element's outermost atom lies at a depth of 0.0 Å for P and 0.6 Å for Al", "hse06_gap_eV": 2.27, "r2scan_rvv10_gap_without_spin_orbit_coupling_eV": 1.86, "spin_orbit_coupling_included": false, "bare_ionisation_energy_eV": 6.29, "bare_electron_affinity_eV": 4.03}, "film": {"formula": "Gd2O3", "space_group": "Ia-3", "lattice_lengths_A": [10.717, 10.717, 10.717], "face": "(110)", "cells_in_the_ending": 1, "outer_planes_before_relaxing": "Gd₃O₃, GdO₃ at 0.4 Å, GdO₃ at 1.9 Å, Gd₃O₂ at 2.2 Å", "on_the_relaxed_bare_face": "each element's outermost atom lies at a depth of 0.0 Å for O and 0.1 Å for Gd", "note": "The lattice lengths are the unstrained crystal's, and the bare levels the strained film's.", "hse06_gap_eV": 5.39, "r2scan_rvv10_gap_without_spin_orbit_coupling_eV": 4.34, "spin_orbit_coupling_included": true, "bare_ionisation_energy_eV": 5.74, "bare_electron_affinity_eV": 0.35}, "fit": "1 cell of Gd₂O₃(110) on 4 of AlP(110), with [1-11] along [1-1-1], in 84.4 Å² and 180 atoms; the film is strained by +2.0% and +2.0% in the plane and −1.3% along its normal", "values": {"valence_offset_eV": -2.59, "conduction_offset_eV": 0.53, "work_of_separation_J_per_m2": 2.13, "shortest_distance_across_A": 1.77, "interface_dipole_eV": -3.14, "alignment": "straddling (type I), with the lower conduction edge in AlP and the higher valence edge in AlP"}, "standard_errors": {}, "definitions": {"valence_offset_eV": "The film's valence edge less the substrate's.", "conduction_offset_eV": "The film's conduction edge less the substrate's.", "work_of_separation_J_per_m2": "The energy to part the interface into two relaxed slabs, with the film still strained.", "shortest_distance_across_A": "The shortest distance between an atom of the substrate and one of the film.", "interface_dipole_eV": "How far joining raises the film's levels against the substrate's, from where a common vacuum level puts them."}, "search": ["the learned potential PET-MAD, with D3's dispersion, relaxed 32 placings of 2 pairs of endings, and has a work of separation of 2.12 J/m² for this one", "AlP ends, before relaxing and in one cell of its face, in AlP, AlP at 1.9 Å", "Gd₂O₃ ends, before relaxing and in one cell of its face, in Gd₃O₃, GdO₃ at 0.4 Å, GdO₃ at 1.9 Å, Gd₃O₂ at 2.2 Å", "the potential has no spin, and was given Y in place of Gd"], "other_endings": ["in the same DFT with Gd₂O₃ ending in GdO₃, Gd₃O₂ at 0.4 Å, O at 0.6 Å, Gd₃O₃ at 2.1 Å, which ranks 0.21 J/m² behind: valence offset −1.96 eV, conduction offset +1.17 eV, dipole −2.31 eV and work of separation 1.92 J/m², with a bare ionisation energy of 5.94 eV for Gd₂O₃ and O–Al nearest across (its joined cell's furthest atom, of Al, moved 0.68 Å)"], "bonding": "shortest distance across 1.77 Å (O–Al, the film's atom first); contacts within 1.17 times their covalent radii and 0.7 Å of both atoms' shortest: O–Al 4.7 per nm² at 1.77–1.84 Å, Gd–P 4.7 per nm² at 2.74–2.93 Å", "structure": {"cell_A": [[7.727, 5.464, 0.0], [-7.727, 5.464, 0.0], [0.0, 0.0, 50.4]], "symbols": "Al P Al P Al P Al P Al P Al P Al P Al P Al P Al P Al P Al P Al P Al P Al P Al P Al P Al P Al P Al P Al P Al P Al P Al P Al P Al P Al P Al P Al P Al P Al P Al P Al P Al P Al P Al P Al P Al P Al P Al P O Gd O O Gd Gd O O Gd O Gd O O O Gd Gd O O O Gd O Gd O O Gd Gd O O Gd O Gd O O O Gd Gd O O O Gd O Gd O O Gd Gd O O Gd O Gd O O O Gd Gd O O O Gd O Gd O O Gd Gd O O Gd O Gd O O O Gd Gd O O O Gd O Gd O O Gd Gd O O Gd O Gd O O O Gd Gd O O O Gd", "substrate_atoms": 80, "positions_from_the_learned_potential_A": [[-1.94, 7.79, 7.72], [-3.87, 6.69, 7.12], [-3.86, 5.47, 9.14], [5.79, 4.1, 9.23], [-1.93, 8.18, 11.17], [-3.86, 6.81, 11.13], [-3.86, 5.46, 13.08], [-1.93, 9.56, 13.08], [-1.93, 8.2, 15.01], [-3.86, 6.83, 15.01], [-3.86, 5.46, 16.94], [5.8, 4.1, 16.94], [-1.93, 8.2, 18.87], [-3.86, 6.83, 18.87], [-3.85, 5.49, 20.85], [5.79, 4.1, 20.78], [-1.94, 8.28, 22.76], [-3.83, 6.81, 22.86], [-3.86, 5.21, 24.71], [5.77, 4.22, 24.64], [1.93, 2.33, 7.72], [-0.0, 1.22, 7.12], [-0.0, 0.0, 9.14], [1.93, 4.1, 9.23], [1.93, 2.72, 11.17], [0.0, 1.34, 11.13], [0.0, 0.0, 13.08], [1.93, 4.1, 13.08], [1.93, 2.73, 15.01], [0.0, 1.37, 15.01], [0.0, 0.0, 16.94], [1.93, 4.1, 16.94], [1.93, 2.73, 18.87], [-0.0, 1.37, 18.87], [-0.0, 0.01, 20.82], [1.93, 4.1, 20.78], [1.96, 2.7, 22.67], [0.03, 1.36, 22.76], [0.07, 10.86, 24.7], [1.94, 4.08, 24.55], [1.93, 7.79, 7.72], [-0.0, 6.69, 7.12], [-0.0, 5.47, 9.14], [1.93, 9.56, 9.23], [1.93, 8.18, 11.17], [0.0, 6.81, 11.13], [0.0, 5.46, 13.08], [1.93, 9.56, 13.08], [1.93, 8.2, 15.01], [0.0, 6.83, 15.01], [0.0, 5.46, 16.94], [-5.8, 4.1, 16.94], [1.93, 8.2, 18.87], [0.0, 6.83, 18.87], [-0.01, 5.48, 20.82], [-5.79, 4.12, 20.77], [1.9, 8.19, 22.66], [-0.04, 6.84, 22.77], [-0.02, 5.3, 24.61], [1.92, 9.46, 24.59], [-1.94, 2.33, 7.72], [3.86, 6.69, 7.12], [3.86, 5.47, 9.14], [-1.93, 4.1, 9.23], [-1.93, 2.72, 11.17], [3.86, 6.81, 11.13], [3.86, 5.46, 13.08], [-1.93, 4.1, 13.08], [-1.93, 2.73, 15.01], [3.86, 6.83, 15.01], [3.86, 5.46, 16.94], [-1.93, 4.1, 16.94], [-1.93, 2.73, 18.87], [3.86, 6.83, 18.87], [3.86, 5.45, 20.8], [-1.93, 4.11, 20.77], [-1.92, 2.71, 22.66], [3.84, 6.85, 22.68], [3.79, 5.49, 24.61], [-1.91, 3.95, 24.62], [1.72, 6.34, 43.28], [-3.54, 4.94, 43.07], [-1.9, 6.4, 43.22], [5.59, 5.67, 43.04], [-0.03, 5.06, 42.91], [-0.06, 10.46, 42.9], [-5.69, 4.14, 42.98], [1.65, 3.6, 42.7], [3.43, 5.06, 42.76], [-1.94, 3.61, 42.69], [1.65, 7.78, 41.62], [0.19, 1.05, 41.43], [-3.99, 6.11, 41.34], [-0.36, 9.04, 41.34], [-2.01, 7.4, 41.25], [-2.01, 1.84, 41.35], [4.1, 3.55, 41.13], [0.01, 6.16, 41.03], [3.54, 6.53, 41.1], [2.13, 2.3, 41.03], [-2.12, 3.53, 39.72], [0.23, 10.48, 39.59], [2.04, 8.96, 39.64], [1.7, 3.91, 39.46], [3.81, 4.97, 39.39], [-3.93, 4.97, 39.37], [5.9, 6.05, 39.33], [-2.18, 6.46, 39.15], [-0.35, 4.95, 39.17], [-5.78, 6.4, 39.08], [-2.26, 2.24, 37.81], [4.05, 3.42, 37.75], [-0.13, 9.32, 37.74], [3.48, 6.38, 37.64], [1.86, 8.04, 37.58], [1.86, 2.6, 37.58], [0.25, 6.38, 37.52], [-3.87, 3.87, 37.42], [-0.32, 3.43, 37.41], [-1.73, 7.7, 37.35], [-5.97, 6.39, 36.02], [4.07, 4.95, 35.94], [5.91, 6.48, 35.94], [-2.15, 6.05, 35.8], [-0.06, 10.43, 35.71], [-0.06, 4.97, 35.71], [2.03, 3.89, 35.62], [1.7, 8.92, 35.48], [-4.19, 4.99, 35.48], [-1.88, 9.01, 35.39], [1.6, 2.24, 34.07], [0.2, 6.51, 34.01], [3.74, 6.07, 34.0], [-0.37, 3.56, 33.9], [-1.99, 1.9, 33.84], [-1.99, 7.34, 33.84], [-3.6, 3.56, 33.78], [0.0, 0.62, 33.68], [-4.17, 6.52, 33.67], [2.14, 7.69, 33.61], [-2.1, 9.02, 32.28], [0.21, 4.98, 32.2], [2.03, 3.46, 32.19], [1.71, 9.35, 32.07], [-3.92, 4.97, 31.97], [3.8, 4.97, 31.97], [-1.83, 6.05, 31.87], [5.57, 6.47, 31.74], [-0.33, 10.42, 31.74], [1.98, 6.38, 31.65], [-2.25, 7.7, 30.34], [-3.65, 3.43, 30.28], [-0.16, 3.86, 30.29], [-4.25, 6.37, 30.15], [1.87, 2.54, 30.19], [1.87, 8.07, 30.17], [0.27, 0.92, 30.07], [3.84, 3.87, 30.02], [-0.28, 8.89, 30.02], [-1.7, 2.23, 29.95], [1.79, 6.35, 28.56], [-3.62, 4.89, 28.5], [-1.82, 6.33, 28.55], [5.62, 6.02, 28.36], [-0.07, 4.92, 28.28], [-0.01, 10.35, 28.31], [2.1, 9.38, 28.23], [1.55, 3.36, 28.11], [3.59, 4.93, 28.11], [-1.88, 3.44, 27.97], [1.59, 7.68, 26.76], [0.16, 0.89, 26.28], [-3.89, 5.99, 26.33], [-0.3, 8.64, 27.13], [-1.94, 7.44, 26.54], [-1.94, 1.82, 26.54], [4.06, 3.11, 27.15], [-0.01, 6.09, 26.2], [3.71, 6.46, 26.15], [2.24, 2.16, 26.47]], "relaxed_positions_A": [[-1.94, 7.79, 7.72], [-3.87, 6.69, 7.12], [-3.86, 5.47, 9.14], [5.79, 4.1, 9.23], [-1.93, 8.18, 11.17], [-3.86, 6.81, 11.13], [-3.86, 5.46, 13.08], [-1.93, 9.56, 13.08], [-1.93, 8.2, 15.01], [-3.86, 6.83, 15.01], [-3.86, 5.46, 16.94], [5.8, 4.1, 16.94], [-1.93, 8.2, 18.87], [-3.86, 6.83, 18.87], [-3.85, 5.49, 20.85], [5.79, 4.1, 20.79], [-1.95, 8.28, 22.77], [-3.82, 6.8, 22.88], [-3.86, 5.2, 24.73], [5.76, 4.22, 24.67], [1.93, 2.33, 7.72], [-0.0, 1.22, 7.12], [-0.0, 0.0, 9.14], [1.93, 4.1, 9.23], [1.93, 2.72, 11.17], [0.0, 1.34, 11.13], [0.0, 0.0, 13.08], [1.93, 4.1, 13.08], [1.93, 2.73, 15.01], [0.0, 1.37, 15.01], [0.0, 0.0, 16.94], [1.93, 4.1, 16.94], [1.93, 2.73, 18.87], [0.0, 1.37, 18.87], [-0.0, 0.01, 20.82], [1.93, 4.1, 20.79], [1.97, 2.69, 22.68], [0.03, 1.35, 22.79], [0.06, 10.85, 24.73], [1.96, 4.06, 24.58], [1.93, 7.79, 7.72], [-0.0, 6.69, 7.12], [-0.0, 5.47, 9.14], [1.93, 9.56, 9.23], [1.93, 8.18, 11.17], [0.0, 6.81, 11.13], [0.0, 5.46, 13.08], [1.93, 9.56, 13.08], [1.93, 8.2, 15.01], [0.0, 6.83, 15.01], [0.0, 5.46, 16.94], [-5.8, 4.1, 16.94], [1.93, 8.2, 18.87], [0.0, 6.83, 18.87], [-0.01, 5.48, 20.83], [-5.79, 4.12, 20.77], [1.9, 8.19, 22.67], [-0.04, 6.84, 22.8], [0.01, 5.3, 24.64], [1.92, 9.46, 24.61], [-1.94, 2.33, 7.72], [3.86, 6.69, 7.12], [3.86, 5.47, 9.14], [-1.93, 4.1, 9.23], [-1.93, 2.72, 11.17], [3.86, 6.81, 11.13], [3.86, 5.46, 13.08], [-1.93, 4.1, 13.08], [-1.93, 2.73, 15.01], [3.86, 6.83, 15.01], [3.86, 5.46, 16.94], [-1.93, 4.1, 16.94], [-1.93, 2.73, 18.87], [3.86, 6.83, 18.87], [3.86, 5.46, 20.8], [-1.93, 4.11, 20.78], [-1.91, 2.72, 22.68], [3.85, 6.86, 22.71], [3.79, 5.5, 24.63], [-1.89, 3.96, 24.64], [1.71, 6.35, 43.42], [-3.55, 4.96, 43.2], [-1.91, 6.41, 43.35], [5.58, 5.69, 43.17], [-0.04, 5.08, 43.04], [-0.08, 10.48, 43.03], [-5.7, 4.15, 43.11], [1.64, 3.62, 42.84], [3.42, 5.07, 42.89], [-1.95, 3.62, 42.82], [1.64, 7.8, 41.75], [0.18, 1.06, 41.56], [-4.0, 6.12, 41.48], [-0.37, 9.06, 41.47], [-2.02, 7.42, 41.38], [-2.02, 1.86, 41.48], [4.08, 3.56, 41.26], [-0.01, 6.18, 41.17], [3.53, 6.55, 41.23], [2.12, 2.32, 41.17], [-2.14, 3.55, 39.85], [0.22, 10.49, 39.72], [2.03, 8.98, 39.78], [1.69, 3.93, 39.6], [3.8, 4.99, 39.52], [-3.94, 4.99, 39.51], [5.89, 6.06, 39.46], [-2.19, 6.47, 39.28], [-0.36, 4.96, 39.3], [-5.79, 6.41, 39.21], [-2.28, 2.26, 37.94], [4.04, 3.43, 37.88], [-0.14, 9.33, 37.87], [3.47, 6.39, 37.77], [1.85, 8.05, 37.71], [1.85, 2.62, 37.71], [0.24, 6.4, 37.65], [-3.88, 3.88, 37.55], [-0.34, 3.45, 37.54], [-1.74, 7.72, 37.48], [-5.98, 6.41, 36.16], [4.06, 4.96, 36.07], [5.89, 6.49, 36.07], [-2.16, 6.07, 35.93], [-0.07, 10.45, 35.84], [-0.07, 4.99, 35.84], [2.01, 3.9, 35.75], [1.69, 8.94, 35.61], [-4.21, 5.01, 35.61], [-1.89, 9.03, 35.53], [1.59, 2.26, 34.2], [0.19, 6.53, 34.14], [3.73, 6.08, 34.13], [-0.39, 3.57, 34.03], [-2.0, 1.92, 33.97], [-2.0, 7.35, 33.97], [-3.61, 3.58, 33.91], [-0.01, 0.64, 33.81], [-4.18, 6.54, 33.8], [2.13, 7.71, 33.74], [-2.12, 9.03, 32.42], [0.2, 5.0, 32.33], [2.02, 3.48, 32.33], [1.7, 9.36, 32.2], [-3.94, 4.98, 32.1], [3.79, 4.99, 32.1], [-1.85, 6.07, 32.01], [5.56, 6.49, 31.88], [-0.34, 10.43, 31.87], [1.96, 6.4, 31.79], [-2.26, 7.71, 30.41], [-3.67, 3.44, 30.38], [-0.16, 3.88, 30.39], [-4.25, 6.38, 30.25], [1.86, 2.56, 30.27], [1.87, 8.07, 30.25], [0.26, 0.93, 30.19], [3.84, 3.89, 30.12], [-0.29, 8.9, 30.12], [-1.72, 2.24, 30.03], [1.79, 6.34, 28.65], [-3.62, 4.92, 28.56], [-1.81, 6.35, 28.61], [5.62, 6.04, 28.43], [-0.07, 4.93, 28.33], [-0.01, 10.37, 28.37], [2.09, 9.39, 28.3], [1.53, 3.33, 28.16], [3.6, 4.93, 28.16], [-1.9, 3.45, 28.03], [1.6, 7.69, 26.79], [0.14, 0.87, 26.31], [-3.89, 5.95, 26.36], [-0.32, 8.62, 27.21], [-1.94, 7.42, 26.52], [-1.95, 1.83, 26.54], [4.06, 3.05, 27.27], [0.03, 6.08, 26.23], [3.7, 6.44, 26.19], [2.22, 2.12, 26.5]], "largest_force_eV_per_A": 0.066}, "run_times": ["structure search with the learned potential PET-MAD and D3 (180 atoms): 608 s on 16 vCPUs (AMD EPYC).", "r²SCAN+rVV10 potentials and edges of a bulk crystal in our DFT code (2 atoms): 12 s on 16 vCPUs (AMD EPYC).", "HSE06 band edges of a bulk crystal in our DFT code (2 atoms): 4 s on 16 vCPUs (AMD EPYC).", "r²SCAN+rVV10 potentials and edges of a bulk crystal in our DFT code (40 atoms): 15 s on 16 vCPUs (AMD EPYC).", "HSE06 band edges of a bulk crystal in our DFT code (40 atoms): 206 s on 60 vCPUs (AMD EPYC).", "r²SCAN+rVV10 relaxation of a slab in our DFT code, 4 runs (100 to 180 atoms): 272 to 2,658 s each on 16 vCPUs (AMD EPYC).", "r²SCAN+rVV10 single point of a slab in our DFT code, 4 runs (100 to 180 atoms): 266 to 3,529 s each on 16 vCPUs (AMD EPYC, Intel Xeon).", "r²SCAN+rVV10 relaxation of a slab in our DFT code (80 atoms): 31 s on 16 vCPUs (AMD EPYC).", "r²SCAN+rVV10 single point of a slab in our DFT code (80 atoms): 53 s on 16 vCPUs (AMD EPYC)."]}